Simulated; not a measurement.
{"series": "Selective deposition: Hf(NO₃)₄ [tetrakis(nitrato)hafnium] on a layer of AcOH [acetic acid] on each surface", "what_changes": "the surface", "about": "These values are gathered from the members' own records, and the series may have further members that aren't given here. A pair of members is compared in the methods that have both. The methods disagree on it if two put it in opposite orders, each by more than any stated margin, and it's otherwise too close to tell if one is within that margin. Signs are counted likewise. A percentage is null where the mean size is within the margin. Agreement between methods doesn't show that they're right.", "quantities": [{"quantity": "the whole precursor's adsorption energy on the full layer, in eV", "methods_and_checks": ["Plane-wave PAW DFT on slabs in the DFT code. Learned potentials proposed the structures, r²SCAN+rVV10 converged them, and any other method is a single point on those. Energies have no zero-point terms. Each member has the fastest of its searched reactions, by transition-state theory at 250 °C and 10 Pa, so the sort can change along the series. A product can fall back until its by-product leaves, or until a further step uses it up, which is assumed to take a second. An H atom that splits off an arriving molecule on a metal is assumed not to return. The layer is one packing in a small periodic cell, on an ideal slab, and a missing molecule repeats in every cell. A real layer has a range of gaps, and boundaries and dirt, and can spread aside to make room. A co-reactant can also change it, as by hydrolysing a silane's remaining ligands. So these numbers don't say whether a real film grows. No barrier in a layer has been checked against a measurement. Forty cases on layers were searched again, from another seed and with twice the effort. In r²SCAN+rVV10, 76 bound states moved by 0.06 eV on average (5% of the binding), and three were lower by 0.2 to 0.9 eV. 126 reactions' tops moved by 0.15 eV (13% of their mean distance from the gas's level): 12 were lower by 0.2 to 1.3 eV, and 14 higher by 0.2 to 1.0. So the fastest rate at 250 °C moved over a hundredfold on 17 of 75 faces. Both searches share their potentials and their rules for sites, and can miss the same path. These are calculated steps on ideal slabs, and no forecast of whether or where a film grows, even where the methods agree. A rule that we built on such steps called 22 of 50 published cases of selective deposition rightly (44%), where always saying “no selectivity” gets 25."], "members": [{"member": "amorphous HfO₂ with 6.7 OH per nm²", "r²SCAN+rVV10": -1.76, "rev-vdW-DF2": -1.51, "optB88-vdW": -1.81, "HSE06-D3(BJ)": -1.66, "ωB97M-V": -1.83}, {"member": "amorphous SiO₂ with 4.1 OH per nm²", "r²SCAN+rVV10": -1.52, "rev-vdW-DF2": -1.26, "optB88-vdW": -1.59, "HSE06-D3(BJ)": -1.32, "ωB97M-V": -1.55}, {"member": "amorphous Si₃N₄ with 4.3 NH₂ and 4.3 NH per nm²", "r²SCAN+rVV10": -1.35, "rev-vdW-DF2": -1.1, "optB88-vdW": -1.41, "HSE06-D3(BJ)": -1.16, "ωB97M-V": -1.38}, {"member": "bare Cu(111)", "r²SCAN+rVV10": -0.63, "rev-vdW-DF2": -0.58, "optB88-vdW": -0.79}, {"member": "bare W(110)", "note": "It's held by a transfer of charge, with no bond, and so this depends on its coverage.", "r²SCAN+rVV10": -0.93, "rev-vdW-DF2": -0.89, "optB88-vdW": -1.13}]}, {"quantity": "the energy of the fastest reaction's top on the full layer, from the reactants, in eV"}, {"quantity": "the whole precursor's adsorption energy on the layer with one molecule missing, in eV", "methods_and_checks": ["Plane-wave PAW DFT on slabs in the DFT code. Learned potentials proposed the structures, r²SCAN+rVV10 converged them, and any other method is a single point on those. Energies have no zero-point terms. Each member has the fastest of its searched reactions, by transition-state theory at 250 °C and 10 Pa, so the sort can change along the series. A product can fall back until its by-product leaves, or until a further step uses it up, which is assumed to take a second. An H atom that splits off an arriving molecule on a metal is assumed not to return. The layer is one packing in a small periodic cell, on an ideal slab, and a missing molecule repeats in every cell. A real layer has a range of gaps, and boundaries and dirt, and can spread aside to make room. A co-reactant can also change it, as by hydrolysing a silane's remaining ligands. So these numbers don't say whether a real film grows. No barrier in a layer has been checked against a measurement. Forty cases on layers were searched again, from another seed and with twice the effort. In r²SCAN+rVV10, 76 bound states moved by 0.06 eV on average (5% of the binding), and three were lower by 0.2 to 0.9 eV. 126 reactions' tops moved by 0.15 eV (13% of their mean distance from the gas's level): 12 were lower by 0.2 to 1.3 eV, and 14 higher by 0.2 to 1.0. So the fastest rate at 250 °C moved over a hundredfold on 17 of 75 faces. Both searches share their potentials and their rules for sites, and can miss the same path. These are calculated steps on ideal slabs, and no forecast of whether or where a film grows, even where the methods agree. A rule that we built on such steps called 22 of 50 published cases of selective deposition rightly (44%), where always saying “no selectivity” gets 25."], "members": [{"member": "amorphous HfO₂ with 6.7 OH per nm²", "r²SCAN+rVV10": -1.64, "rev-vdW-DF2": -1.36, "optB88-vdW": -1.63, "HSE06-D3(BJ)": -1.52, "ωB97M-V": -1.7}, {"member": "amorphous SiO₂ with 4.1 OH per nm²", "r²SCAN+rVV10": -1.49, "rev-vdW-DF2": -1.21, "optB88-vdW": -1.5, "HSE06-D3(BJ)": -1.24, "ωB97M-V": -1.5}, {"member": "amorphous Si₃N₄ with 4.3 NH₂ and 4.3 NH per nm²", "r²SCAN+rVV10": -1.47, "rev-vdW-DF2": -1.07, "optB88-vdW": -1.51, "HSE06-D3(BJ)": -1.15, "ωB97M-V": -1.62}, {"member": "bare Cu(111)", "r²SCAN+rVV10": -0.87, "rev-vdW-DF2": -0.62, "optB88-vdW": -0.95}, {"member": "bare W(110)", "note": "It's held by a transfer of charge, with no bond, and so this depends on its coverage.", "r²SCAN+rVV10": -1.07, "rev-vdW-DF2": -1.04, "optB88-vdW": -1.27}]}, {"quantity": "the energy of the fastest reaction's top on the layer with one molecule missing, from the reactants, in eV"}]}